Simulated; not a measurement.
{"material": "P6₃/mmc Pr(0001) on Pbcn AlTaO₄(010)", "family": "metals on semiconductors and insulators", "design": {"substrate": "AlTaO4", "film": "Pr", "fit": 1}, "method": "One abrupt interface between two stoichiometric slabs in vacuum, at 0 K, with the film strained to the substrate. Indices are on the axes of each space group's standard setting. Each crystal was relaxed beforehand in r²SCAN+rVV10 in VASP. The learned potential PET-MAD ranked its faces and endings, and with D3 chose the arrangement, and but for magnetic metals and some other magnets set the film's thinning and inner displacements and each slab's far face, which DFT holds as they are. r²SCAN+rVV10 in our DFT code (PAW, 480 eV, dipole correction) relaxed up to 6 Å on each side of the interface, and the same atoms of each slab alone, for up to three pairs of endings. The values are those of the pair with the highest work of separation less the cost of its two cuts, which is the potential's less what the bare slabs gain in DFT. Band edges are those of the unstrained bulk crystals in HSE06, plus any spin–orbit shift from r²SCAN in VASP, lined up by the atoms' potentials in each slab's middle, and followed to the interface along any field there.", "check_against_measurements": {"summary": "The barriers were compared with published measurements on 249 pairs, whatever face was measured and with a pair's two barriers related by its measured gap, and were 0.45 eV off for electrons and 0.53 for holes (root mean square), with the largest misses on wide gaps. Their differences between two substrates under one metal beat predicting none, though for electrons only narrowly without the gaps of over 5 eV, but those between two metals on one substrate didn't: they were 0.44 eV off against 0.38, though 70% of those measured at 0.2 eV or more had the right sign. The works were compared with those of 62 pairs, mostly from liquid drops on ceramics or glass and then raised by 28% (the median by which the solid metals' calculated surface energies exceed their liquids' measured surface tensions), and were 0.76 J/m² too high on average, most of all on nitrides, SiC and diamond, and their differences were worse than predicting none (1.04 against 0.54 J/m²). The dipole is unchecked. Where two metals' barriers were calculated to differ by 0.65 eV or more, the measured difference was typically a third of that, so a ranking of metals is the calculation's, and may not hold in real contacts. The 25 electron barriers that were calculated at 0.6 eV or less, with 1.5 eV or more for holes, were 0.5 eV too low on average. About a fifth of the library was added after this comparison: most of its magnets, ordered alloys and semimetals, every crystal of over 24 atoms, and those with Pr, Nd or a noble gas. Eleven electron barriers with those metals, seven of them Cr's, were then 0.77 eV off, or 0.43 without Cr on BN, which was 2.2 eV too low. Three more were stopped unfinished.", "properties": {"electron barrier": {"bar": "missed, with an error in a change of substrate of 0.63 eV, against a bar of 0.40 and 1.31 for predicting no change", "least_change_taken_as_resolved": "0.65 eV"}, "hole barrier": {"bar": "missed, with an error in a change of substrate of 0.80 eV, against a bar of 0.40 and 1.71 for predicting no change", "least_change_taken_as_resolved": "0.8 eV"}}, "failed": {"a barrier's change between two metals on one substrate": "an error of 0.44 eV, against a bar of 0.40 and 0.38 for predicting no change", "work of separation": "an error in a change of 1.04 J/m², against a bar of 0.45 and 0.54 for predicting no change"}}, "known_limit": "Against measurements of liquid metals on crystals with a gap, this method's works of separation did worse than predicting no change. They are those of ideal, clean faces, and can be many times the measured ones, above all on diamond, SiC and nitrides.", "warnings": ["The 4f electrons of Pr are held in the core, as for a trivalent atom, by pslibrary's PAW files with an added f projector that was set by agreement with VASP.", "Nothing tests how far the two crystals would react in time, or whether this interface could be grown. Other faces, endings or oxygen contents can give very different values."], "substrate": {"formula": "AlTaO4", "space_group": "Pbcn", "lattice_lengths_A": [4.462, 11.259, 4.749], "face": "(010)", "cells_in_the_ending": 1, "outer_planes_before_relaxing": "AlO₂, TaO₂ at 1.4 Å, TaO₂ at 2.9 Å", "on_the_relaxed_bare_face": "each element's outermost atom lies at a depth of 0.0 Å for O, 0.4 Å for Al and 1.2 Å for Ta", "hse06_gap_eV": 4.98, "r2scan_rvv10_gap_without_spin_orbit_coupling_eV": 3.94, "spin_orbit_coupling_included": true, "bare_ionisation_energy_eV": 7.74, "bare_electron_affinity_eV": 2.76}, "film": {"formula": "Pr", "space_group": "P6_3/mmc", "lattice_lengths_A": [3.727, 3.727, 11.948], "face": "(0001)", "cells_in_the_ending": 1, "outer_planes_before_relaxing": "Pr, Pr at 3.0 Å", "note": "The lattice lengths are the unstrained crystal's, and the bare levels the strained film's.", "bare_work_function_eV": 3.35}, "fit": "7 cells of Pr(0001) on 4 of AlTaO₄(010), with [1-540] along [001], in 84.8 Å² and 220 atoms; the film is strained by +4.5% and −3.7% in the plane and −0.8% along its normal", "values": {"electron_barrier_eV": 0.57, "hole_barrier_eV": 4.42, "work_of_separation_J_per_m2": 1.78, "shortest_distance_across_A": 2.4, "interface_dipole_eV": 0.03}, "standard_errors": {}, "definitions": {"electron_barrier_eV": "The substrate's conduction edge less the Fermi level.", "hole_barrier_eV": "The Fermi level less the substrate's valence edge.", "work_of_separation_J_per_m2": "The energy to part the interface into two relaxed slabs, with the film still strained.", "shortest_distance_across_A": "The shortest distance between an atom of the substrate and one of the film.", "interface_dipole_eV": "How far joining raises the film's levels against the substrate's, from where a common vacuum level puts them."}, "search": ["the learned potential PET-MAD, with D3's dispersion, relaxed 32 placings, and has a work of separation of 1.93 J/m² for this one", "AlTaO₄ ends, before relaxing and in one cell of its face, in AlO₂, TaO₂ at 1.4 Å, TaO₂ at 2.9 Å", "Pr ends, before relaxing and in one cell of its face, in Pr, Pr at 3.0 Å", "the potential has no spin, and was given La in place of Pr"], "other_endings": [], "bonding": "shortest distance across 2.40 Å (Pr–O, the film's atom first); contacts within 1.17 times their covalent radii and 0.7 Å of both atoms' shortest: Pr–O 11.8 per nm² at 2.40–3.09 Å, Pr–Al 5.9 per nm² at 3.09–3.30 Å", "structure": {"cell_A": [[0.0, 9.498, 0.0], [-8.925, -4.749, 0.0], [0.0, 0.0, 46.08]], "symbols": "O O Al Ta O O O O Ta Al O O O O Al Ta O O O O Ta Al O O O O Al Ta O O O O Ta Al O O O O Al Ta O O O O Ta Al O O O O Al Ta O O O O Ta Al O O O O Al Ta O O O O Ta Al O O O O Al Ta O O O O Ta Al O O O O Al Ta O O O O Ta Al O O O O Al Ta O O O O Ta Al O O O O Al Ta O O O O Ta Al O O O O Al Ta O O O O Ta Al O O O O Al Ta O O O O Ta Al O O O O Al Ta O O O O Ta Al O O O O Al Ta O O O O Ta Al O O O O Al Ta O O O O Ta Al O O O O Al Ta O O O O Ta Al O O Pr Pr Pr Pr Pr Pr Pr Pr Pr Pr Pr Pr Pr Pr Pr Pr Pr Pr Pr Pr Pr Pr Pr Pr Pr Pr Pr Pr", "substrate_atoms": 192, "positions_from_the_learned_potential_A": [[-3.28, 4.62, 6.97], [-1.18, 2.5, 6.97], [-4.46, 1.19, 7.33], [-2.23, 3.56, 8.15], [-3.5, 2.09, 8.51], [-0.96, 0.29, 8.51], [-3.22, 4.4, 9.89], [-1.24, 2.72, 9.89], [-4.46, 1.19, 10.19], [-2.23, 3.56, 11.26], [-3.27, 2.02, 11.39], [-1.19, 0.36, 11.4], [-1.19, 2.74, 12.67], [-3.27, 4.39, 12.67], [-2.23, 1.19, 12.76], [-4.46, 3.56, 13.93], [-1.22, 0.39, 14.14], [-3.24, 1.99, 14.14], [-1.01, 2.76, 15.55], [-3.45, 4.36, 15.55], [-2.23, 1.19, 15.77], [-4.46, 3.56, 16.93], [-1.04, 0.36, 17.02], [-3.42, 2.01, 17.02], [-3.42, 4.39, 18.3], [-1.04, 2.74, 18.3], [-4.46, 1.19, 18.39], [-2.23, 3.56, 19.55], [-3.45, 1.99, 19.77], [-1.01, 0.39, 19.77], [-3.24, 4.36, 21.18], [-1.22, 2.76, 21.18], [-4.46, 1.19, 21.4], [-2.23, 3.56, 22.56], [-3.27, 2.01, 22.65], [-1.19, 0.36, 22.65], [-1.19, 2.74, 23.97], [-3.27, 4.38, 23.96], [-2.23, 1.19, 23.99], [-4.47, 3.57, 25.16], [-1.23, 0.38, 25.41], [-3.22, 2.01, 25.41], [-0.94, 2.71, 26.88], [-3.5, 4.42, 26.83], [-2.23, 1.2, 27.01], [-4.42, 3.57, 28.14], [-1.18, 0.23, 28.3], [-3.23, 2.16, 28.37], [-3.28, -0.13, 6.97], [-1.18, 7.25, 6.97], [-4.46, 5.94, 7.33], [-2.23, -1.19, 8.15], [-3.5, 6.83, 8.51], [-0.96, 5.04, 8.51], [-3.22, -0.35, 9.89], [-1.24, 7.47, 9.89], [-4.46, 5.94, 10.19], [-2.23, 8.31, 11.26], [-3.27, 6.77, 11.39], [-1.19, 5.1, 11.4], [-1.19, 7.49, 12.67], [-3.27, -0.36, 12.67], [-2.23, 5.94, 12.76], [-4.46, -1.19, 13.93], [-1.22, 5.14, 14.14], [-3.24, 6.74, 14.14], [-1.01, 7.51, 15.55], [-3.45, -0.39, 15.55], [-2.23, 5.94, 15.77], [-4.46, -1.19, 16.93], [-1.04, 5.11, 17.02], [-3.42, 6.76, 17.02], [-3.42, -0.36, 18.3], [-1.04, 7.49, 18.3], [-4.46, 5.94, 18.39], [-2.23, -1.19, 19.55], [-3.45, 6.74, 19.77], [-1.01, 5.14, 19.77], [-3.24, -0.39, 21.18], [-1.22, 7.51, 21.18], [-4.46, 5.94, 21.4], [-2.23, -1.19, 22.56], [-3.27, 6.76, 22.65], [-1.19, 5.11, 22.65], [-1.19, 7.49, 23.95], [-3.27, -0.36, 23.96], [-2.23, 5.93, 23.99], [-4.46, -1.2, 25.17], [-1.23, 5.12, 25.42], [-3.24, 6.75, 25.41], [-0.96, 7.45, 26.81], [-3.53, -0.3, 26.84], [-2.21, 5.92, 27.03], [-4.48, -1.18, 28.12], [-1.27, 4.96, 28.39], [-3.23, 6.97, 28.29], [-7.74, -0.13, 6.97], [-5.64, -2.25, 6.97], [-8.92, -3.56, 7.33], [-6.69, -1.19, 8.15], [-7.96, -2.66, 8.51], [-5.43, 5.04, 8.51], [-7.69, -0.35, 9.89], [-5.7, -2.03, 9.89], [-0.0, 1.19, 10.19], [-6.69, -1.19, 11.26], [-7.74, -2.73, 11.39], [-5.65, 5.1, 11.4], [-5.66, -2.01, 12.67], [-7.73, -0.36, 12.67], [-6.69, 5.94, 12.76], [0.0, 3.56, 13.93], [-5.68, 5.14, 14.14], [-7.7, -2.76, 14.14], [-5.47, -1.99, 15.55], [-7.91, -0.39, 15.55], [-6.69, 5.94, 15.77], [0.0, 3.56, 16.93], [-5.5, 5.11, 17.02], [-7.89, -2.74, 17.02], [-7.89, -0.36, 18.3], [-5.5, -2.01, 18.3], [0.0, 1.19, 18.39], [-6.69, -1.19, 19.55], [-7.91, -2.76, 19.77], [-5.47, 5.14, 19.77], [-7.7, -0.39, 21.18], [-5.68, -1.99, 21.18], [0.0, 1.19, 21.4], [-6.69, -1.19, 22.56], [-7.73, -2.74, 22.65], [-5.66, 5.11, 22.65], [-5.66, -2.01, 23.96], [-7.73, -0.37, 23.97], [-6.69, -3.56, 24.0], [-8.92, -1.2, 25.19], [-5.7, 5.12, 25.43], [-7.69, -2.75, 25.43], [-5.43, -2.04, 26.85], [-7.97, -0.33, 26.88], [-6.7, 5.93, 27.06], [-8.92, -1.17, 28.2], [-5.68, 4.93, 28.34], [-7.67, -2.58, 28.41], [-7.74, 4.62, 6.97], [-5.64, 2.5, 6.97], [-8.92, 1.19, 7.33], [-6.69, 3.56, 8.15], [-7.96, 2.09, 8.51], [-5.43, 0.29, 8.51], [-7.69, 4.4, 9.89], [-5.7, 2.72, 9.89], [-0.0, 5.94, 10.19], [-6.69, 3.56, 11.26], [-7.74, 2.02, 11.39], [-5.65, 0.36, 11.4], [-5.66, 2.74, 12.67], [-7.73, 4.39, 12.67], [-6.69, 1.19, 12.76], [0.0, 8.31, 13.93], [-5.68, 0.39, 14.14], [-7.7, 1.99, 14.14], [-5.47, 2.76, 15.55], [-7.91, 4.36, 15.55], [-6.69, 1.19, 15.77], [0.0, 8.31, 16.93], [-5.5, 0.36, 17.02], [-7.89, 2.01, 17.02], [-7.89, 4.39, 18.3], [-5.5, 2.74, 18.3], [0.0, 5.94, 18.39], [-6.69, 3.56, 19.55], [-7.91, 1.99, 19.77], [-5.47, 0.39, 19.77], [-7.7, 4.36, 21.18], [-5.68, 2.76, 21.18], [0.0, 5.94, 21.4], [-6.69, 3.56, 22.56], [-7.73, 2.01, 22.65], [-5.66, 0.36, 22.65], [-5.66, 2.74, 23.96], [-7.73, 4.39, 23.96], [-6.7, 1.18, 23.99], [-8.92, 3.56, 25.16], [-5.7, 0.37, 25.42], [-7.69, 2.0, 25.42], [-5.39, 2.69, 26.86], [-7.97, 4.43, 26.84], [-6.68, 1.18, 27.02], [-0.02, 8.29, 28.12], [-5.68, 0.24, 28.4], [-7.75, 2.15, 28.29], [-5.03, 5.39, 39.11], [-6.62, -2.65, 36.38], [-7.69, 5.1, 33.26], [-6.74, -1.5, 30.58], [-7.58, 2.68, 39.11], [-0.24, 8.88, 36.38], [-1.34, 7.1, 33.36], [-0.46, 0.79, 30.51], [-3.75, 2.0, 39.11], [-5.34, 3.45, 36.38], [-6.44, 1.6, 33.36], [-5.78, 4.64, 30.74], [-1.2, 4.72, 39.11], [-2.79, 6.17, 36.38], [-3.9, 4.39, 33.31], [-2.78, 7.35, 30.6], [-6.3, -0.71, 39.11], [-7.89, 0.74, 36.38], [-0.09, 3.68, 33.32], [-8.17, 1.75, 30.6], [-2.48, 8.11, 39.11], [-4.07, 0.06, 36.38], [-5.14, -1.7, 33.28], [-4.38, 1.19, 30.4], [-8.85, -3.42, 39.11], [-1.52, 2.78, 36.38], [-2.63, 0.97, 33.46], [-2.06, 3.93, 30.63]], "relaxed_positions_A": [[-3.28, 4.62, 6.97], [-1.18, 2.5, 6.97], [-4.46, 1.19, 7.33], [-2.23, 3.56, 8.15], [-3.5, 2.09, 8.51], [-0.96, 0.29, 8.51], [-3.22, 4.4, 9.89], [-1.24, 2.72, 9.89], [-4.46, 1.19, 10.19], [-2.23, 3.56, 11.26], [-3.27, 2.02, 11.39], [-1.19, 0.36, 11.4], [-1.19, 2.74, 12.67], [-3.27, 4.39, 12.67], [-2.23, 1.19, 12.76], [-4.46, 3.56, 13.93], [-1.22, 0.39, 14.14], [-3.24, 1.99, 14.14], [-1.01, 2.76, 15.55], [-3.45, 4.36, 15.55], [-2.23, 1.19, 15.77], [-4.46, 3.56, 16.93], [-1.04, 0.36, 17.02], [-3.42, 2.01, 17.02], [-3.42, 4.39, 18.3], [-1.04, 2.74, 18.3], [-4.46, 1.19, 18.39], [-2.23, 3.56, 19.55], [-3.45, 1.99, 19.77], [-1.01, 0.39, 19.77], [-3.24, 4.36, 21.18], [-1.22, 2.76, 21.18], [-4.46, 1.19, 21.4], [-2.23, 3.56, 22.56], [-3.27, 2.01, 22.65], [-1.19, 0.36, 22.65], [-1.19, 2.74, 23.94], [-3.27, 4.39, 23.94], [-2.23, 1.19, 24.02], [-4.47, 3.57, 25.18], [-1.23, 0.37, 25.39], [-3.23, 2.02, 25.39], [-0.94, 2.71, 26.85], [-3.51, 4.42, 26.83], [-2.24, 1.19, 27.03], [-4.44, 3.57, 28.15], [-1.16, 0.27, 28.27], [-3.23, 2.14, 28.35], [-3.28, -0.13, 6.97], [-1.18, 7.25, 6.97], [-4.46, 5.94, 7.33], [-2.23, -1.19, 8.15], [-3.5, 6.83, 8.51], [-0.96, 5.04, 8.51], [-3.22, -0.35, 9.89], [-1.24, 7.47, 9.89], [-4.46, 5.94, 10.19], [-2.23, 8.31, 11.26], [-3.27, 6.77, 11.39], [-1.19, 5.1, 11.4], [-1.19, 7.49, 12.67], [-3.27, -0.36, 12.67], [-2.23, 5.94, 12.76], [-4.46, -1.19, 13.93], [-1.22, 5.14, 14.14], [-3.24, 6.74, 14.14], [-1.01, 7.51, 15.55], [-3.45, -0.39, 15.55], [-2.23, 5.94, 15.77], [-4.46, -1.19, 16.93], [-1.04, 5.11, 17.02], [-3.42, 6.76, 17.02], [-3.42, -0.36, 18.3], [-1.04, 7.49, 18.3], [-4.46, 5.94, 18.39], [-2.23, -1.19, 19.55], [-3.45, 6.74, 19.77], [-1.01, 5.14, 19.77], [-3.24, -0.39, 21.18], [-1.22, 7.51, 21.18], [-4.46, 5.94, 21.4], [-2.23, -1.19, 22.56], [-3.27, 6.76, 22.65], [-1.19, 5.11, 22.65], [-1.19, 7.49, 23.93], [-3.27, -0.37, 23.94], [-2.23, 5.94, 24.04], [-4.46, -1.2, 25.18], [-1.22, 5.12, 25.41], [-3.23, 6.75, 25.41], [-0.94, 7.45, 26.82], [-3.52, -0.33, 26.84], [-2.21, 5.93, 27.07], [-4.48, -1.19, 28.17], [-1.28, 4.93, 28.39], [-3.2, 6.93, 28.33], [-7.74, -0.13, 6.97], [-5.64, -2.25, 6.97], [-8.92, -3.56, 7.33], [-6.69, -1.19, 8.15], [-7.96, -2.66, 8.51], [-5.43, 5.04, 8.51], [-7.69, -0.35, 9.89], [-5.7, -2.03, 9.89], [-0.0, 1.19, 10.19], [-6.69, -1.19, 11.26], [-7.74, -2.73, 11.39], [-5.65, 5.1, 11.4], [-5.66, -2.01, 12.67], [-7.73, -0.36, 12.67], [-6.69, 5.94, 12.76], [0.0, 3.56, 13.93], [-5.68, 5.14, 14.14], [-7.7, -2.76, 14.14], [-5.47, -1.99, 15.55], [-7.91, -0.39, 15.55], [-6.69, 5.94, 15.77], [0.0, 3.56, 16.93], [-5.5, 5.11, 17.02], [-7.89, -2.74, 17.02], [-7.89, -0.36, 18.3], [-5.5, -2.01, 18.3], [0.0, 1.19, 18.39], [-6.69, -1.19, 19.55], [-7.91, -2.76, 19.77], [-5.47, 5.14, 19.77], [-7.7, -0.39, 21.18], [-5.68, -1.99, 21.18], [0.0, 1.19, 21.4], [-6.69, -1.19, 22.56], [-7.73, -2.74, 22.65], [-5.66, 5.11, 22.65], [-5.65, -2.01, 23.94], [-7.74, -0.37, 23.94], [-6.69, -3.56, 24.04], [-8.92, -1.19, 25.19], [-5.69, 5.12, 25.41], [-7.69, -2.75, 25.41], [-5.42, -2.05, 26.84], [-7.99, -0.34, 26.86], [-6.71, 5.94, 27.08], [-8.93, -1.19, 28.2], [-5.71, 4.95, 28.34], [-7.66, -2.57, 28.41], [-7.74, 4.62, 6.97], [-5.64, 2.5, 6.97], [-8.92, 1.19, 7.33], [-6.69, 3.56, 8.15], [-7.96, 2.09, 8.51], [-5.43, 0.29, 8.51], [-7.69, 4.4, 9.89], [-5.7, 2.72, 9.89], [-0.0, 5.94, 10.19], [-6.69, 3.56, 11.26], [-7.74, 2.02, 11.39], [-5.65, 0.36, 11.4], [-5.66, 2.74, 12.67], [-7.73, 4.39, 12.67], [-6.69, 1.19, 12.76], [0.0, 8.31, 13.93], [-5.68, 0.39, 14.14], [-7.7, 1.99, 14.14], [-5.47, 2.76, 15.55], [-7.91, 4.36, 15.55], [-6.69, 1.19, 15.77], [0.0, 8.31, 16.93], [-5.5, 0.36, 17.02], [-7.89, 2.01, 17.02], [-7.89, 4.39, 18.3], [-5.5, 2.74, 18.3], [0.0, 5.94, 18.39], [-6.69, 3.56, 19.55], [-7.91, 1.99, 19.77], [-5.47, 0.39, 19.77], [-7.7, 4.36, 21.18], [-5.68, 2.76, 21.18], [0.0, 5.94, 21.4], [-6.69, 3.56, 22.56], [-7.73, 2.01, 22.65], [-5.66, 0.36, 22.65], [-5.65, 2.74, 23.94], [-7.73, 4.39, 23.93], [-6.69, 1.18, 24.02], [-8.93, 3.56, 25.17], [-5.7, 0.36, 25.4], [-7.7, 2.0, 25.39], [-5.4, 2.7, 26.84], [-7.97, 4.41, 26.82], [-6.7, 1.19, 27.03], [0.01, 8.31, 28.15], [-5.68, 0.26, 28.34], [-7.75, 2.1, 28.3], [-5.44, 6.57, 39.35], [-7.03, -1.48, 36.62], [-7.59, 5.84, 33.64], [-6.71, -1.55, 30.62], [-7.99, 3.85, 39.35], [-0.66, 10.06, 36.62], [-1.05, 7.85, 33.7], [-0.52, 0.73, 30.54], [-4.17, 3.18, 39.35], [-5.76, 4.63, 36.62], [-6.23, 2.31, 33.58], [-5.9, 4.52, 30.72], [-1.62, 5.89, 39.35], [-3.21, 7.34, 36.62], [-3.69, 5.14, 33.63], [-2.99, 7.36, 30.71], [-6.72, 0.46, 39.35], [-8.31, 1.92, 36.62], [0.04, 4.34, 33.56], [-8.36, 1.74, 30.6], [-2.89, 9.28, 39.35], [-4.48, 1.24, 36.62], [-5.03, -1.01, 33.75], [-4.51, 1.18, 30.37], [-9.27, -2.25, 39.35], [-1.93, 3.95, 36.62], [-2.56, 1.62, 33.54], [-2.18, 3.86, 30.56]], "largest_force_eV_per_A": 0.061}, "run_times": ["structure search with the learned potential PET-MAD and D3 (220 atoms): 634 s on 16 vCPUs (AMD EPYC).", "r²SCAN+rVV10 potentials and edges of a bulk crystal in our DFT code (24 atoms): 7 s on 16 vCPUs (AMD EPYC).", "HSE06 band edges of a bulk crystal in our DFT code (24 atoms): 12 s on 60 vCPUs (AMD EPYC).", "r²SCAN+rVV10 relaxation of a slab in our DFT code, 3 runs (192 to 220 atoms): 238 to 2,733 s each on 16 vCPUs (Intel Xeon).", "r²SCAN+rVV10 single point of a slab in our DFT code (220 atoms): 287 s on 60 vCPUs (AMD EPYC).", "r²SCAN+rVV10 single point of a slab in our DFT code (192 atoms): 660 s on 16 vCPUs (Intel Xeon).", "r²SCAN+rVV10 relaxation of a slab in our DFT code (28 atoms): 381 s on 16 vCPUs (Intel Xeon).", "r²SCAN+rVV10 single point of a slab in our DFT code (28 atoms): 151 s on 16 vCPUs (Intel Xeon)."]}